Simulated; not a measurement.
{"material": "amorphous Si₂₀Te₇₀.₄Se₉.₆", "family": "chalcogenide glasses", "design": {"Ge": 0, "As": 0, "Sb": 0, "Si": 20, "Ga": 0, "chalcogens": {"Te": 88, "Se": 12}}, "nominal_atomic_percent": {"Si": 20, "Te": 70.4, "Se": 9.6}, "method": "One small cell of this glass, which a learned potential quenched from the melt. r²SCAN-D3 in the DFT code relaxed the atoms without spin, in a cell whose volume the potential had set, and HSE06 was run on the result. A gap lies between a cell's highest filled and lowest empty levels at Γ. The gap without tail states leaves about four orbitals per hundred atoms out of each band. The formation energy is from the elements' crystals, with no correction. The quench is many orders of magnitude faster than any real melt's, and the glass has no hydrogen or pores, so a deposited film may be denser or lighter. This composition may crystallise or unmix when it is really melted. In tests r²SCAN-D3 lowered the potential's resting cells by 20 to 75 meV/atom, so the potential's structures are approximate.", "check_against_measurements": "None of these values has been checked against measurements.", "atoms_in_the_cell": {"Se": 7, "Si": 16, "Te": 56}, "shows_crystalline_order": false, "formation_energy_ev_per_atom": 0.007, "r2scan_gap_ev": 0.592, "r2scan_gap_without_tail_states_ev": 1.139, "hse06_gap_ev": 0.938, "hse06_gap_without_tail_states_ev": 1.511, "relaxation": {"converged": true, "steps": 26, "energy_change_ev": -3.625, "largest_force_left_ev_per_angstrom": 0.043}, "structure_from_the_learned_potential": {"cubic_cell_side_angstrom": 14.226, "positions_angstrom": {"Se": [[12.886, 8.881, 8.041], [11.262, 3.247, 9.251], [14.038, 2.276, 7.041], [8.143, 2.947, 11.368], [6.269, 14.019, 12.398], [10.597, 2.974, 5.394], [13.694, 2.267, 3.593]], "Si": [[2.804, 8.543, 11.8], [1.466, 11.235, 7.785], [13.488, 13.067, 5.4], [6.87, 0.828, 1.618], [10.815, 8.445, 10.941], [12.757, 2.98, 10.98], [6.966, 1.102, 10.658], [0.368, 0.956, 5.252], [9.071, 9.564, 13.634], [8.446, 12.41, 2.355], [11.317, 6.572, 4.78], [0.745, 9.279, 8.854], [3.853, 7.835, 9.83], [4.813, 3.431, 3.102], [12.84, 3.379, 5.411], [9.944, 1.845, 10.484]], "Te": [[5.619, 9.447, 9.119], [12.741, 4.989, 12.507], [9.098, 10.022, 1.876], [1.763, 14.052, 13.058], [11.397, 6.437, 2.258], [8.575, 11.022, 7.957], [5.06, 8.799, 0.907], [12.08, 12.958, 7.455], [4.835, 1.56, 9.366], [9.221, 0.162, 0.992], [11.028, 10.931, 10.477], [8.867, 11.563, 12.11], [4.008, 9.936, 3.287], [0.552, 9.569, 11.37], [2.181, 7.386, 8.002], [0.919, 2.717, 10.187], [2.582, 6.265, 12.832], [0.32, 13.101, 9.014], [0.689, 7.426, 0.55], [4.015, 10.361, 13.102], [6.561, 5.387, 8.332], [11.29, 8.357, 13.393], [10.872, 9.023, 5.107], [9.342, 12.65, 4.715], [6.151, 2.856, 7.323], [13.358, 3.384, 0.448], [3.989, 11.492, 7.881], [9.566, 5.303, 6.067], [4.066, 4.797, 5.102], [8.755, 0.025, 9.214], [12.045, 12.909, 3.34], [11.681, 0.985, 12.101], [2.169, 2.549, 12.653], [6.204, 9.197, 4.809], [0.841, 11.068, 5.343], [0.271, 13.446, 1.897], [12.367, 6.928, 9.683], [13.503, 9.119, 2.575], [13.539, 5.79, 5.649], [9.271, 4.787, 1.725], [7.195, 6.373, 2.634], [8.994, 8.36, 7.089], [6.923, 2.2, 3.755], [7.34, 7.816, 12.986], [5.564, 1.811, 13.92], [3.063, 1.724, 2.428], [4.747, 5.56, 10.498], [8.492, 7.586, 10.404], [2.776, 6.751, 3.711], [2.875, 0.716, 5.012], [5.945, 12.767, 2.21], [1.025, 5.093, 1.99], [5.357, 4.896, 1.119], [2.817, 13.039, 10.723], [0.404, 10.94, 0.765], [6.702, 11.766, 5.932]]}}, "structure_relaxed_by_dft": {"cubic_cell_side_angstrom": 14.226, "positions_angstrom": {"Se": [[12.776, 9.74, 8.367], [11.659, 3.287, 8.971], [0.24, 2.273, 6.749], [8.505, 3.137, 10.956], [6.676, 0.108, 12.267], [10.629, 2.878, 5.367], [13.328, 1.941, 3.519]], "Si": [[2.803, 8.607, 12.031], [1.73, 11.424, 8.149], [13.627, 12.92, 5.574], [6.958, 0.993, 1.44], [10.571, 8.341, 10.868], [12.945, 2.988, 10.851], [7.195, 1.303, 10.447], [0.398, 0.751, 5.024], [9.07, 9.327, 13.734], [8.23, 12.448, 2.069], [11.109, 6.434, 4.875], [0.699, 9.624, 9.207], [3.667, 7.902, 9.99], [4.76, 3.385, 3.27], [12.9, 3.242, 5.376], [10.236, 1.9, 10.116]], "Te": [[5.62, 9.324, 9.3], [12.412, 4.953, 12.367], [9.118, 10.097, 1.903], [1.848, 0.01, 13.147], [10.79, 6.645, 2.356], [8.663, 11.169, 8.027], [5.372, 8.621, 0.91], [12.474, 12.944, 7.732], [5.04, 1.825, 9.203], [9.364, 0.246, 1.063], [10.358, 10.9, 10.328], [8.271, 11.177, 12.204], [3.867, 9.01, 3.289], [0.683, 9.926, 11.718], [1.788, 7.513, 8.369], [1.149, 2.98, 10.226], [2.666, 6.287, 12.905], [1.043, 13.558, 9.262], [0.383, 7.306, 0.525], [4.257, 10.282, 13.289], [6.144, 6.029, 8.072], [11.485, 8.837, 13.165], [10.878, 8.9, 5.282], [8.669, 12.51, 4.58], [6.423, 3.331, 7.307], [12.604, 3.451, 0.425], [4.281, 11.598, 8.327], [9.513, 5.031, 6.25], [4.336, 4.941, 5.251], [8.846, 0.255, 8.772], [11.975, 12.37, 3.724], [11.886, 0.86, 11.729], [1.949, 2.762, 12.827], [6.298, 8.773, 5.141], [1.361, 11.262, 5.626], [13.395, 12.963, 1.416], [12.061, 7.3, 9.185], [13.433, 8.931, 2.597], [13.417, 5.678, 5.578], [9.87, 4.21, 1.462], [7.557, 5.968, 2.314], [8.677, 8.501, 7.053], [6.842, 2.053, 3.748], [7.881, 7.072, 13.473], [6.066, 2.392, 13.746], [2.895, 2.002, 2.319], [4.713, 5.703, 10.622], [8.365, 7.198, 10.676], [2.538, 6.658, 3.957], [2.666, 0.004, 4.204], [5.826, 12.925, 1.489], [0.488, 4.913, 1.752], [5.228, 4.818, 1.236], [3.386, 13.443, 10.972], [0.976, 10.92, 1.83], [6.253, 11.495, 5.486]]}}, "run_times": ["a learned potential's quench at 0.5 K/ps in LAMMPS, 4 melts to a run, 4 runs (399 to 401 atoms): 4,452 to 5,211 s each on 4 vCPUs (AMD EPYC).", "a learned potential's quench of 6 small cells in LAMMPS (81 atoms): 206 s on 4 vCPUs (AMD EPYC).", "r²SCAN-D3 relaxation, 6 runs (78 to 81 atoms): 217 to 892 s each on 16 vCPUs (AMD EPYC, Intel Xeon).", "r²SCAN-D3 single point, 6 runs (78 to 81 atoms): 12 to 25 s each on 16 vCPUs (AMD EPYC, Intel Xeon).", "HSE06 single point, 6 runs (78 to 81 atoms): 24 to 75 s each on 16 vCPUs (AMD EPYC, Intel Xeon)."]}